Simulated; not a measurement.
{"material": "amorphous Ge₂₁S₇₉", "family": "chalcogenide glasses", "design": {"Ge": 21, "As": 0, "Sb": 0, "Si": 0, "Ga": 0, "chalcogens": {"S": 100}}, "nominal_atomic_percent": {"Ge": 21, "S": 79.0}, "method": "One small cell of this glass, which a learned potential quenched from the melt. r²SCAN-D3 in the DFT code relaxed the atoms without spin, in a cell whose volume the potential had set, and HSE06 was run on the result. A gap lies between a cell's highest filled and lowest empty levels at Γ. The gap without tail states leaves about four orbitals per hundred atoms out of each band. The formation energy is from the elements' crystals, with no correction. The quench is many orders of magnitude faster than any real melt's, and the glass has no hydrogen or pores, so a deposited film may be denser or lighter. This composition may crystallise or unmix when it is really melted. In tests r²SCAN-D3 lowered the potential's resting cells by 20 to 75 meV/atom, so the potential's structures are approximate.", "check_against_measurements": "None of these values has been checked against measurements.", "atoms_in_the_cell": {"Ge": 17, "S": 64}, "shows_crystalline_order": false, "formation_energy_ev_per_atom": -0.131, "r2scan_gap_ev": 0.006, "r2scan_gap_without_tail_states_ev": 2.346, "hse06_gap_ev": 0.008, "hse06_gap_without_tail_states_ev": 3.096, "relaxation": {"converged": true, "steps": 32, "energy_change_ev": -2.267, "largest_force_left_ev_per_angstrom": 0.04}, "structure_from_the_learned_potential": {"cubic_cell_side_angstrom": 13.4, "positions_angstrom": {"Ge": [[1.207, 11.453, 12.509], [5.194, 7.402, 2.887], [4.957, 9.724, 8.784], [7.812, 0.931, 7.307], [3.66, 3.326, 0.275], [9.335, 12.497, 12.518], [4.513, 3.993, 6.259], [0.027, 8.319, 12.381], [0.913, 3.712, 0.492], [9.32, 2.673, 1.925], [3.611, 6.487, 8.107], [2.768, 4.727, 3.283], [7.311, 13.211, 1.181], [4.839, 10.458, 1.828], [11.22, 2.043, 13.216], [10.999, 7.225, 10.214], [5.849, 11.765, 6.345]], "S": [[4.372, 3.146, 8.344], [2.755, 10.109, 11.606], [2.812, 10.418, 6.329], [3.006, 10.79, 8.351], [6.266, 9.666, 7.008], [10.743, 6.53, 0.032], [2.958, 0.021, 10.519], [12.626, 5.87, 5.863], [8.326, 5.418, 9.541], [9.254, 10.782, 11.035], [10.689, 8.608, 8.461], [12.563, 7.192, 0.729], [4.565, 7.719, 9.693], [11.305, 1.642, 2.017], [11.289, 4.36, 6.222], [0.616, 4.429, 2.578], [0.989, 13.23, 11.144], [7.654, 3.042, 6.506], [12.395, 2.652, 6.418], [9.357, 8.203, 5.515], [2.453, 5.081, 12.995], [6.107, 4.534, 11.79], [9.265, 3.126, 13.148], [5.254, 12.641, 1.834], [2.273, 8.335, 12.553], [7.82, 11.309, 9.684], [10.905, 0.525, 8.396], [6.083, 2.795, 5.199], [5.692, 9.45, 3.623], [9.142, 7.73, 7.353], [7.454, 3.794, 10.4], [5.131, 2.696, 12.146], [5.807, 0.093, 7.779], [5.1, 6.134, 6.476], [3.048, 6.956, 3.399], [3.102, 4.55, 9.175], [12.183, 2.112, 8.398], [2.057, 1.801, 0.631], [13.198, 7.217, 10.47], [0.286, 6.004, 7.633], [7.481, 0.319, 12.407], [7.534, 1.54, 2.58], [2.519, 3.776, 5.3], [9.0, 11.744, 1.221], [9.113, 1.211, 9.134], [9.995, 7.91, 12.126], [5.985, 10.808, 10.49], [4.568, 3.808, 2.259], [12.629, 10.407, 12.442], [2.563, 10.272, 1.994], [5.765, 9.32, 0.108], [1.87, 12.031, 1.205], [11.306, 0.108, 12.097], [7.93, 5.596, 2.275], [4.16, 0.096, 12.04], [3.817, 11.894, 5.347], [10.376, 5.107, 9.808], [1.751, 7.41, 7.189], [5.493, 7.34, 0.646], [8.924, 12.998, 5.878], [6.714, 6.078, 3.881], [9.393, 4.494, 3.225], [7.421, 12.1, 4.778], [12.672, 3.542, 12.399]]}}, "structure_relaxed_by_dft": {"cubic_cell_side_angstrom": 13.4, "positions_angstrom": {"Ge": [[1.171, 11.331, 12.164], [4.908, 7.348, 3.054], [5.066, 9.684, 8.9], [8.045, 1.044, 7.217], [3.895, 3.619, 0.143], [9.131, 12.382, 12.798], [4.268, 3.743, 6.302], [0.14, 8.116, 12.198], [1.073, 3.452, 0.365], [9.021, 2.819, 1.837], [3.784, 6.349, 8.394], [2.621, 4.657, 3.27], [7.104, 13.228, 1.301], [4.586, 10.475, 1.797], [11.085, 1.964, 13.359], [10.704, 6.869, 10.602], [5.948, 11.915, 6.419]], "S": [[4.04, 2.896, 8.345], [2.902, 10.073, 11.513], [3.053, 10.341, 6.338], [2.97, 10.399, 8.39], [6.36, 9.823, 7.104], [11.279, 6.239, 0.325], [2.512, 0.4, 10.09], [13.36, 5.92, 5.64], [8.248, 5.389, 9.002], [9.053, 10.584, 11.442], [10.007, 8.54, 9.255], [12.821, 7.497, 0.844], [5.068, 7.604, 9.727], [10.98, 1.753, 2.168], [11.601, 4.919, 5.84], [0.582, 4.164, 2.421], [0.712, 13.161, 10.956], [7.56, 2.968, 6.15], [12.045, 2.913, 5.676], [11.177, 8.361, 6.141], [2.341, 4.988, 12.715], [6.303, 5.112, 11.674], [9.266, 3.217, 13.054], [5.051, 12.652, 1.962], [2.371, 8.224, 12.287], [7.869, 11.384, 9.975], [11.201, 0.795, 8.153], [5.785, 2.549, 5.205], [5.056, 9.462, 3.73], [9.815, 7.689, 7.343], [6.807, 4.257, 9.782], [5.961, 3.381, 12.699], [6.181, 0.109, 7.98], [4.948, 5.84, 6.578], [2.812, 6.836, 3.719], [3.199, 4.434, 9.443], [12.463, 2.296, 7.632], [2.601, 1.817, 0.412], [12.923, 6.627, 10.68], [0.702, 5.636, 7.598], [7.264, 0.148, 12.501], [7.194, 1.734, 2.462], [2.442, 3.368, 5.093], [8.849, 11.877, 1.568], [9.421, 1.534, 8.926], [9.903, 7.346, 12.667], [5.924, 10.997, 10.541], [4.526, 4.255, 2.186], [12.721, 10.147, 11.815], [2.316, 10.406, 1.856], [5.794, 9.253, 0.344], [1.572, 12.033, 0.865], [11.039, 0.023, 12.249], [7.884, 6.034, 2.336], [4.066, 0.141, 11.209], [3.817, 12.149, 5.737], [10.138, 4.878, 9.756], [1.759, 7.33, 8.055], [5.068, 7.375, 0.802], [9.083, 12.895, 5.969], [6.631, 6.262, 4.03], [9.242, 4.703, 3.05], [7.433, 12.4, 4.82], [12.793, 3.032, 12.386]]}}, "run_times": ["a learned potential's quench at 0.5 K/ps in LAMMPS, 4 melts to a run, 4 runs (400 atoms): 6,098 to 6,689 s each on 4 vCPUs (AMD EPYC).", "a learned potential's quench of 6 small cells in LAMMPS (81 atoms): 247 s on 4 vCPUs (AMD EPYC).", "r²SCAN-D3 relaxation, 6 runs (81 atoms): 79 to 479 s each on 16 vCPUs (AMD EPYC, Intel Xeon).", "r²SCAN-D3 single point, 6 runs (81 atoms): 7 to 17 s each on 16 vCPUs (AMD EPYC, Intel Xeon).", "HSE06 single point, 5 runs (81 atoms): 17 to 48 s each on 16 vCPUs (AMD EPYC, Intel Xeon).", "HSE06 single point (81 atoms): 254 s on 16 vCPUs (Intel Xeon)."]}